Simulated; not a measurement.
{"series": "The ideal strength of C11b WSi2 in tension along [1 0 0], by pressure", "what_changes": "the hydrostatic pressure", "about": "These values are gathered from the members' own records, and the series may have further members that aren't given here. A pair of members is compared in the methods that have both. The methods disagree on it if two put it in opposite orders, each by more than any stated margin, and it's otherwise too close to tell if one is within that margin. Signs are counted likewise. A percentage is null where the mean size is within the margin. Agreement between methods doesn't show that they're right.", "quantities": [{"quantity": "the peak stress, in GPa", "methods_and_checks": [{"for": ["-2 GPa", "4 GPa", "8 GPa"], "about": "The ideal strength is the first peak of the true stress against the engineering strain, along a path that keeps the cell's periodicity and the symmetry that the load leaves. It is an upper bound for a crystal with no defects, and real ones usually fail far below it. Each functional followed its own path in VASP 6.6.1 (a patched build). Values of this sort haven't been checked against measurements."}, {"for": ["0 GPa"], "about": "The ideal strength is the first peak of the true stress against the engineering strain, along a path that keeps the cell's periodicity and the symmetry that the load leaves. It is an upper bound for a crystal with no defects, and real ones usually fail far below it. Each functional followed its own path in VASP 6.6.1 (a patched build). On the cases calculated so far, the main method missed its check against published measurements, most of them taken from abstracts or at second hand: the limit in tension should be at least the strength of the best whiskers, nanowires and sheets, and was 2.4 times that at the median of 31 axes. But it was over 10% below in 5, mostly fcc metals along [1 1 0], whose measurements are themselves doubtful. Over all, the order was right in 84% of the pairs whose measurements differ by over 30%."}], "members": [{"member": "-2 GPa", "note": "In r²SCAN the path becomes unstable at about 13.4% strain and 37.3 GPa, which is 95% of its highest stress, by a soft phonon at q = (0.5, 0, 0.5). Beyond that the crystal would leave this path. It may fail there, or turn into a less symmetric form that carries more, which wasn't followed.", "r2SCAN": 39.4, "PBEsol": 35.2, "RPBE": 32.5}, {"member": "0 GPa", "note": "In r²SCAN the path becomes unstable at about 13.5% strain and 38.3 GPa, which is 95% of its highest stress, by a soft phonon at q = (0.5, 0.5, 0). Beyond that the crystal would leave this path. It may fail there, or turn into a less symmetric form that carries more, which wasn't followed.", "r2SCAN": 40.4, "PBEsol": 36.2, "RPBE": 33.5}, {"member": "4 GPa", "note": "In r²SCAN the path becomes unstable at about 13.6% strain and 40.3 GPa, which is 95% of its highest stress, by a soft phonon at q = (0.5, 0.5, 0). Beyond that the crystal would leave this path. It may fail there, or turn into a less symmetric form that carries more, which wasn't followed.", "r2SCAN": 42.2, "PBEsol": 38.0, "RPBE": 35.6}, {"member": "8 GPa", "note": "In r²SCAN the path becomes unstable at about 13.6% strain and 42.1 GPa, which is 95% of its highest stress, by a soft phonon at q = (0.5, 0.5, 0). Beyond that the crystal would leave this path. It may fail there, or turn into a less symmetric form that carries more, which wasn't followed.", "r2SCAN": 44.1, "PBEsol": 39.6, "RPBE": 37.4}], "agreement": {"margin": 0.2, "all methods": {"on_each_member's_sign": {"agree": 4, "disagree": 0}, "on_each_pair's_order": {"agree": 6, "disagree": 0}}, "PBEsol against r2SCAN": {"on_each_member's_sign": {"agree": 4, "disagree": 0}, "on_each_pair's_order": {"agree": 6, "disagree": 0}, "mean_difference": -4.27, "mean_absolute_difference_as_percent_of_the_mean_size": 10.3, "mean_absolute_difference_in_changes_between_members_as_percent_of_their_mean_size": 5.7}, "RPBE against r2SCAN": {"on_each_member's_sign": {"agree": 4, "disagree": 0}, "on_each_pair's_order": {"agree": 6, "disagree": 0}, "mean_difference": -6.78, "mean_absolute_difference_as_percent_of_the_mean_size": 16.3, "mean_absolute_difference_in_changes_between_members_as_percent_of_their_mean_size": 6.9}}}, {"quantity": "the strain at the peak, in per cent", "methods_and_checks": [{"for": ["-2 GPa", "4 GPa", "8 GPa"], "about": "The ideal strength is the first peak of the true stress against the engineering strain, along a path that keeps the cell's periodicity and the symmetry that the load leaves. It is an upper bound for a crystal with no defects, and real ones usually fail far below it. Each functional followed its own path in VASP 6.6.1 (a patched build). Values of this sort haven't been checked against measurements."}, {"for": ["0 GPa"], "about": "The ideal strength is the first peak of the true stress against the engineering strain, along a path that keeps the cell's periodicity and the symmetry that the load leaves. It is an upper bound for a crystal with no defects, and real ones usually fail far below it. Each functional followed its own path in VASP 6.6.1 (a patched build). On the cases calculated so far, the main method missed its check against published measurements, most of them taken from abstracts or at second hand: the limit in tension should be at least the strength of the best whiskers, nanowires and sheets, and was 2.4 times that at the median of 31 axes. But it was over 10% below in 5, mostly fcc metals along [1 1 0], whose measurements are themselves doubtful. Over all, the order was right in 84% of the pairs whose measurements differ by over 30%."}], "members": [{"member": "-2 GPa", "note": "In r²SCAN the path becomes unstable at about 13.4% strain and 37.3 GPa, which is 95% of its highest stress, by a soft phonon at q = (0.5, 0, 0.5). Beyond that the crystal would leave this path. It may fail there, or turn into a less symmetric form that carries more, which wasn't followed.", "r2SCAN": 15.6, "PBEsol": 14.2, "RPBE": 15.0}, {"member": "0 GPa", "note": "In r²SCAN the path becomes unstable at about 13.5% strain and 38.3 GPa, which is 95% of its highest stress, by a soft phonon at q = (0.5, 0.5, 0). Beyond that the crystal would leave this path. It may fail there, or turn into a less symmetric form that carries more, which wasn't followed.", "r2SCAN": 15.7, "PBEsol": 14.2, "RPBE": 13.8}, {"member": "4 GPa", "note": "In r²SCAN the path becomes unstable at about 13.6% strain and 40.3 GPa, which is 95% of its highest stress, by a soft phonon at q = (0.5, 0.5, 0). Beyond that the crystal would leave this path. It may fail there, or turn into a less symmetric form that carries more, which wasn't followed.", "r2SCAN": 15.0, "PBEsol": 14.2, "RPBE": 14.3}, {"member": "8 GPa", "note": "In r²SCAN the path becomes unstable at about 13.6% strain and 42.1 GPa, which is 95% of its highest stress, by a soft phonon at q = (0.5, 0.5, 0). Beyond that the crystal would leave this path. It may fail there, or turn into a less symmetric form that carries more, which wasn't followed.", "r2SCAN": 15.0, "PBEsol": 14.4, "RPBE": 14.5}], "agreement": {"margin": 2.0, "all methods": {"on_each_member's_sign": {"agree": 4, "disagree": 0}, "on_each_pair's_order": {"agree": 0, "disagree": 0, "too_close_to_tell": 6}}, "PBEsol against r2SCAN": {"on_each_member's_sign": {"agree": 4, "disagree": 0}, "on_each_pair's_order": {"agree": 0, "disagree": 0, "too_close_to_tell": 6}, "mean_difference": -1.08, "mean_absolute_difference_as_percent_of_the_mean_size": 7.0, "mean_absolute_difference_in_changes_between_members_as_percent_of_their_mean_size": null}, "RPBE against r2SCAN": {"on_each_member's_sign": {"agree": 4, "disagree": 0}, "on_each_pair's_order": {"agree": 0, "disagree": 0, "too_close_to_tell": 6}, "mean_difference": -0.925, "mean_absolute_difference_as_percent_of_the_mean_size": 6.0, "mean_absolute_difference_in_changes_between_members_as_percent_of_their_mean_size": null}}}]}